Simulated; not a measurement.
{"formula": "SrLa2RhO6", "space_group": "P2_1/c", "property": "magnetic ground state among collinear orders", "method": {"name": "r²SCAN", "program": "dft", "known_error": "On insulators without a U in our tests, it told rightly whether a magnet has a net moment or is an antiferromagnet in 124 of 135, missed measured ordered moments by 0.4 μB on average, and gave an order to 9 of 22 that really have none."}, "notes": ["The moments are spins alone, and a site's is that within a sphere whose radius is about 0.4 of its atom's shortest bond. That holds only a third to three quarters of a 4d or 5d ion's spin.", "A label such as O1 counts that element's sites, in the structure's order."], "caution": "Some of these results are doubtful; see the notes after them.", "values": {"magnetic_order": "ferromagnetic", "kind_of_order_is_decided_in_this_method": true, "net_moment_μB_per_formula_unit": 1.0, "magnetisation_T": 0.08, "site_moments_μB": {"Rh": 0.55, "O1": 0.08, "O3": 0.06}, "list_of_orders": [{"order": "parallel spins", "energy_meV_per_magnetic_atom": 0}, {"order": "spins opposed in all of the Rh–Rh pairs at 5.72 Å, none at 5.86 Å and none at 6.11 Å", "energy_meV_per_magnetic_atom": 1.7}, {"order": "spins opposed in all of the Rh–Rh pairs at 5.72 Å, half at 5.86 Å and none at 6.11 Å", "energy_meV_per_magnetic_atom": 2.7}, {"order": "spins opposed in all of the Rh–Rh pairs at 5.72 Å, half at 5.86 Å and all at 6.11 Å", "energy_meV_per_magnetic_atom": 2.8}]}, "structure": {"cell": {"a": 5.721, "b": 6.115, "c": 10.142, "beta": 125.19}, "sites": [["La", "4e", 0.2246, 0.0586, 0.7463], ["Sr", "2a", 0, 0, 0], ["Rh", "2d", 0.5, 0, 0.5], ["O", "4e", 0.1647, 0.1754, 0.4466], ["O", "4e", 0.2498, 0.7209, 0.4193], ["O", "4e", 0.4077, 0.0632, 0.2808]], "relaxed_in": "r²SCAN", "starting_structure": "a guess, made by putting other elements into a known structure and scaling its cell"}, "ground_state": {"method": "r²SCAN", "program": "dft", "energy_above_hull_meV_per_atom": 68}, "notes_on_the_results": {"notes": ["By their coarse meshes of k-points, the list's energies can be several meV off.", "The crystal's relaxation moved far from the starting structure.", "This is the lowest state found from ten collinear starts. The list's distances and energies, per Rh, are from rougher runs with fewer k-points, on the structure relaxed from parallel spins. With the full k-points, and relaxed only where that promised a gain, the best other state lies 1.7 meV per Rh higher. The list leaves out further states, from +3.0 up.", "Without a U, the gap in r²SCAN of a compound with moments on an open d shell can be several times too narrow.", "The ground state leaves out spin–orbit coupling, which is strong on Rh, and can change or remove the moments, and with them the order and any gap."]}}